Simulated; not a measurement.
{"material": "amorphous Si₆₅La₃₅ oxide", "family": "silicate, aluminate and oxynitride glasses", "design": {"Al": 0, "Mg": 0, "Sr": 0, "La": 35, "Y": 0, "Sc": 0, "Ta": 0, "Ti": 0, "nitrogen": 0}, "nominal_atomic_percent": {"Si": 23.01, "La": 12.39, "O": 64.6}, "method": "One small cell of this glass, which a learned potential quenched from the melt. r²SCAN in the DFT code relaxed the atoms without spin, in a cell whose volume the potential had set, and HSE06 was run on the result. A gap lies between a cell's highest filled and lowest empty levels at Γ, so tail and defect states count. The formation energy is from the elements' crystals and O₂ and N₂ molecules, with no correction. The quench is many orders of magnitude faster than any real melt's, and the glass has no hydrogen or pores, so a deposited film may be denser or lighter. This composition may crystallise or unmix when it is really melted.", "check_against_measurements": "None of these values has been checked against measurements.", "atoms_in_the_cell": {"La": 10, "O": 51, "Si": 18}, "shows_crystalline_order": false, "formation_energy_ev_per_atom": -3.207, "r2scan_gap_ev": 4.647, "hse06_gap_ev": 5.803, "relaxation": {"converged": true, "steps": 5, "energy_change_ev": -0.091, "largest_force_left_ev_per_angstrom": 0.041}, "structure_from_the_learned_potential": {"cubic_cell_side_angstrom": 10.565, "positions_angstrom": {"La": [[1.86, 7.888, 3.095], [1.375, 6.443, 6.83], [7.963, 7.057, 1.135], [8.938, 2.414, 1.211], [5.287, 0.375, 2.073], [0.076, 9.507, 9.225], [2.415, 2.735, 9.141], [1.944, 0.485, 1.434], [8.807, 2.713, 7.287], [7.525, 6.871, 8.103]], "O": [[3.427, 9.601, 7.42], [9.97, 4.889, 7.568], [4.458, 4.121, 3.913], [7.014, 0.866, 10.358], [8.53, 5.993, 4.724], [10.224, 4.362, 3.355], [1.762, 7.702, 8.801], [0.65, 9.96, 3.131], [2.277, 4.496, 2.481], [4.6, 4.479, 1.208], [8.222, 8.829, 9.754], [0.358, 0.967, 5.355], [9.355, 3.359, 9.636], [6.775, 0.053, 4.231], [1.701, 2.902, 4.417], [7.026, 2.067, 2.652], [1.681, 8.451, 0.676], [6.781, 7.955, 4.136], [1.7, 2.45, 7.037], [9.221, 0.194, 7.522], [9.265, 6.046, 9.859], [4.808, 3.78, 6.571], [9.431, 9.501, 5.049], [4.854, 9.375, 5.272], [6.134, 2.316, 8.347], [2.972, 0.691, 5.402], [0.629, 2.445, 1.971], [3.658, 2.206, 2.216], [9.153, 1.016, 3.463], [7.326, 9.12, 6.41], [1.359, 0.811, 9.797], [2.277, 8.616, 5.28], [4.639, 4.407, 9.137], [9.893, 6.892, 2.512], [5.393, 7.735, 7.952], [9.356, 0.193, 0.496], [9.632, 8.177, 7.339], [6.925, 5.783, 2.684], [3.909, 8.898, 9.864], [1.132, 4.63, 9.506], [7.069, 4.58, 7.777], [5.944, 5.755, 5.268], [3.258, 5.732, 5.731], [5.665, 10.314, 8.488], [7.112, 9.428, 1.438], [4.403, 1.411, 10.199], [3.497, 9.681, 2.48], [6.21, 6.151, 10.325], [3.477, 6.43, 10.54], [7.758, 2.288, 5.356], [0.6, 6.426, 4.675]], "Si": [[4.785, 5.441, 10.473], [10.106, 4.796, 9.219], [7.0, 6.314, 4.178], [2.696, 7.808, 10.13], [4.548, 4.875, 5.351], [6.427, 9.236, 5.047], [10.243, 0.041, 4.215], [8.944, 9.453, 6.605], [7.645, 1.448, 4.016], [9.901, 5.936, 3.812], [3.341, 9.692, 5.797], [7.912, 10.066, 0.194], [4.627, 9.056, 8.391], [1.069, 3.555, 3.072], [5.708, 1.094, 9.346], [1.755, 1.772, 5.592], [3.809, 3.8, 2.464], [5.663, 3.849, 7.942]]}}, "structure_relaxed_by_dft": {"cubic_cell_side_angstrom": 10.565, "positions_angstrom": {"La": [[1.901, 7.885, 3.122], [1.358, 6.424, 6.856], [7.944, 7.061, 1.148], [8.991, 2.406, 1.193], [5.308, 0.38, 2.048], [0.095, 9.535, 9.203], [2.381, 2.748, 9.121], [1.98, 0.478, 1.435], [8.806, 2.728, 7.267], [7.52, 6.869, 8.105]], "O": [[3.444, 9.628, 7.424], [9.884, 4.903, 7.547], [4.476, 4.138, 3.915], [7.017, 0.871, 10.349], [8.525, 5.993, 4.775], [10.236, 4.377, 3.405], [1.76, 7.728, 8.793], [0.658, 9.924, 3.091], [2.279, 4.525, 2.516], [4.58, 4.503, 1.221], [8.238, 8.848, 9.718], [0.394, 0.921, 5.315], [9.375, 3.355, 9.631], [6.791, 0.027, 4.207], [1.718, 2.908, 4.425], [7.063, 2.065, 2.649], [1.689, 8.478, 0.677], [6.784, 7.934, 4.14], [1.639, 2.449, 7.017], [9.266, 0.188, 7.472], [9.226, 6.027, 9.868], [4.783, 3.787, 6.588], [9.45, 9.462, 5.024], [4.874, 9.368, 5.289], [6.037, 2.302, 8.359], [3.003, 0.717, 5.41], [0.644, 2.484, 1.976], [3.647, 2.224, 2.235], [9.165, 0.97, 3.442], [7.355, 9.117, 6.411], [1.344, 0.855, 9.796], [2.287, 8.656, 5.289], [4.607, 4.422, 9.145], [9.846, 6.862, 2.527], [5.381, 7.72, 7.945], [9.36, 0.2, 0.477], [9.663, 8.159, 7.322], [6.942, 5.753, 2.711], [3.901, 8.902, 9.858], [1.114, 4.678, 9.394], [7.046, 4.561, 7.814], [5.932, 5.765, 5.298], [3.244, 5.723, 5.74], [5.689, 10.28, 8.512], [7.121, 9.418, 1.413], [4.392, 1.334, 10.259], [3.527, 9.681, 2.483], [6.177, 6.181, 10.334], [3.442, 6.438, 10.533], [7.787, 2.254, 5.335], [0.588, 6.469, 4.698]], "Si": [[4.758, 5.461, 10.477], [10.072, 4.807, 9.192], [7.004, 6.291, 4.199], [2.685, 7.831, 10.125], [4.54, 4.881, 5.366], [6.45, 9.226, 5.05], [10.262, 0.004, 4.183], [8.98, 9.431, 6.582], [7.67, 1.418, 3.999], [9.891, 5.955, 3.851], [3.364, 9.721, 5.805], [7.918, 10.062, 0.174], [4.63, 9.044, 8.396], [1.071, 3.577, 3.096], [5.684, 1.07, 9.366], [1.757, 1.762, 5.579], [3.798, 3.812, 2.477], [5.631, 3.849, 7.966]]}}, "run_times": ["a learned potential's quench at 7 K/ps in LAMMPS, 4 melts to a run, 4 runs (401 to 404 atoms): 3,868 to 3,983 s each on 4 vCPUs (AMD EPYC).", "a learned potential's quench of 6 small cells in LAMMPS (79 atoms): 225 s on 4 vCPUs (AMD EPYC).", "r²SCAN relaxation, 6 runs (79 to 82 atoms): 27 to 61 s each on 16 vCPUs (AMD EPYC, Intel Xeon).", "r²SCAN single point, 6 runs (79 to 82 atoms): 8 to 36 s each on 16 vCPUs (AMD EPYC, Intel Xeon).", "HSE06 single point, 6 runs (79 to 82 atoms): 58 to 139 s each on 16 vCPUs (AMD EPYC, Intel Xeon)."]}